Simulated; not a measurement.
{"material": "F-43m BP(110) on F-43m BeSe(110)", "family": "junctions of semiconductors and insulators", "design": {"substrate": "BeSe", "film": "BP", "fit": 1}, "method": "One abrupt interface between two stoichiometric slabs in vacuum, at 0 K, with the film strained to the substrate. Indices are on the axes of each space group's standard setting. Each crystal was relaxed beforehand in r²SCAN+rVV10 in VASP. The learned potential PET-MAD ranked its faces and endings, and with D3 chose the arrangement, and but for magnetic metals and some other magnets set the film's thinning and inner displacements and each slab's far face, which DFT holds as they are. r²SCAN+rVV10 in our DFT code (PAW, 480 eV, dipole correction) relaxed up to 6 Å on each side of the interface, and the same atoms of each slab alone, for up to three pairs of endings. The values are those of the pair with the highest work of separation less the cost of its two cuts, which is the potential's less what the bare slabs gain in DFT. Band edges are those of the unstrained bulk crystals in HSE06, plus any spin–orbit shift from r²SCAN in VASP, lined up by the atoms' potentials in each slab's middle, and followed to the interface along any field there.", "check_against_measurements": {"summary": "The valence offsets were compared with published measurements on 103 pairs, whatever face was measured, and the conduction offsets on 40, many of them derived from measured gaps. They were 0.91 and 0.93 eV off (root mean square). Half of the valence offsets were within 0.38 eV, but 19 missed by over 1 eV, and the worst by 3.9 eV. Sorted afterwards, those with a face that is said to be made neutral by a partly filled plane, or with a warning of a field, did no better than predicting no change, and those with a gap of over 6 eV were about 1.2 eV off. The work and the dipole are unchecked. About a fifth of the library was added after this comparison: most of its magnets, ordered alloys and semimetals, every crystal of over 24 atoms, and those with Pr, Nd or a noble gas.", "properties": {"valence offset": {"bar": "missed, with a mean error in a change of 0.92 eV, against a bar of 0.35 and 1.76 for predicting no change", "least_change_taken_as_resolved": "0.95 eV"}, "conduction offset": {"bar": "missed, with a mean error in a change of 0.70 eV, against a bar of 0.35 and 1.42 for predicting no change", "least_change_taken_as_resolved": "0.95 eV"}}}, "known_limit": "Our DFT code often warns that a k-mesh, which is shifted off Γ, lacks the crystal's symmetry. For 107 bulk crystals with that warning, the HSE06 gaps were within 0.1 eV of VASP's. Its effect on the slabs is untested.", "warnings": ["Nothing tests how far the two crystals would react in time, or whether this interface could be grown. Other faces, endings or oxygen contents can give very different values."], "substrate": {"formula": "BeSe", "space_group": "F-43m", "lattice_lengths_A": [5.156, 5.156, 5.156], "face": "(110)", "cells_in_the_ending": 1, "outer_planes_before_relaxing": "BeSe, BeSe at 1.8 Å", "on_the_relaxed_bare_face": "each element's outermost atom lies at a depth of 0.0 Å for Se and 0.5 Å for Be", "hse06_gap_eV": 3.34, "r2scan_rvv10_gap_without_spin_orbit_coupling_eV": 3.06, "spin_orbit_coupling_included": true, "bare_ionisation_energy_eV": 6.39, "bare_electron_affinity_eV": 3.05}, "film": {"formula": "BP", "space_group": "F-43m", "lattice_lengths_A": [4.527, 4.527, 4.527], "face": "(110)", "cells_in_the_ending": 1, "outer_planes_before_relaxing": "BP, BP at 1.6 Å", "on_the_relaxed_bare_face": "each element's outermost atom lies at a depth of 0.0 Å for P and 0.5 Å for B", "note": "The lattice lengths are the unstrained crystal's, and the bare levels the strained film's.", "hse06_gap_eV": 1.95, "r2scan_rvv10_gap_without_spin_orbit_coupling_eV": 1.38, "spin_orbit_coupling_included": false, "bare_ionisation_energy_eV": 5.97, "bare_electron_affinity_eV": 4.02}, "fit": "4 cells of BP(110) on 3 of BeSe(110), with [1-10] along [1-1-2], in 56.4 Å² and 172 atoms; the film is strained by −1.4% and −1.4% in the plane and +0.5% along its normal", "values": {"valence_offset_eV": 0.94, "conduction_offset_eV": -0.44, "work_of_separation_J_per_m2": 0.59, "shortest_distance_across_A": 1.97, "interface_dipole_eV": 0.53, "alignment": "straddling (type I), with the lower conduction edge in BP and the higher valence edge in BP"}, "standard_errors": {}, "definitions": {"valence_offset_eV": "The film's valence edge less the substrate's.", "conduction_offset_eV": "The film's conduction edge less the substrate's.", "work_of_separation_J_per_m2": "The energy to part the interface into two relaxed slabs, with the film still strained.", "shortest_distance_across_A": "The shortest distance between an atom of the substrate and one of the film.", "interface_dipole_eV": "How far joining raises the film's levels against the substrate's, from where a common vacuum level puts them."}, "search": ["the learned potential PET-MAD, with D3's dispersion, relaxed 32 placings, and has a work of separation of 0.67 J/m² for this one", "BeSe ends, before relaxing and in one cell of its face, in BeSe, BeSe at 1.8 Å", "BP ends, before relaxing and in one cell of its face, in BP, BP at 1.6 Å"], "other_endings": [], "bonding": "shortest distance across 1.97 Å (B–Be, the film's atom first); contacts within 1.17 times their covalent radii and 0.7 Å of both atoms' shortest: B–Be 1.8 per nm² at 1.97 Å, B–Se 3.5 per nm² at 2.11–2.15 Å, P–Be 5.3 per nm² at 2.15–2.36 Å, P–Se 1.8 per nm² at 2.22 Å", "structure": {"cell_A": [[3.645, 5.156, 0.0], [-7.291, 5.156, 0.0], [0.0, 0.0, 53.76]], "symbols": "Be Se Be Se Be Se Be Se Be Se Be Se Be Se Be Se Be Se Be Se Be Se Be Se Be Se Be Se Be Se Be Se Be Se Be Se Be Se Be Se Be Se Be Se Be Se Be Se Be Se Be Se Be Se Be Se Be Se Be Se B P B P B P B P B P B P B P B P B P B P B P B P B P B P B P B P B P B P B P B P B P B P B P B P B P B P B P B P B P B P B P B P B P B P B P B P B P B P B P B P B P B P B P B P B P B P B P B P B P B P B P B P B P B P B P B P", "substrate_atoms": 60, "positions_from_the_learned_potential_A": [[-1.82, 7.36, 7.77], [-3.64, 6.36, 7.22], [-3.64, 5.17, 9.1], [-5.47, 3.87, 9.16], [-1.82, 7.73, 10.99], [-3.64, 6.44, 10.96], [-3.65, 5.16, 12.79], [-5.47, 3.87, 12.79], [-1.82, 7.73, 14.61], [-3.65, 6.44, 14.61], [-3.65, 5.16, 16.43], [-5.47, 3.87, 16.43], [-1.82, 7.73, 18.25], [-3.65, 6.44, 18.25], [-3.67, 5.12, 20.01], [-1.84, 9.01, 20.1], [-1.84, 7.57, 21.81], [-3.71, 6.44, 21.76], [-3.79, 5.29, 23.59], [-1.37, 8.58, 23.72], [-5.47, 7.36, 7.77], [0.0, 1.21, 7.22], [0.0, 0.01, 9.1], [1.82, 3.87, 9.16], [-5.47, 7.73, 10.99], [0.0, 1.28, 10.96], [-7.29, 5.16, 12.79], [1.82, 3.87, 12.79], [1.82, 2.58, 14.61], [0.0, 1.29, 14.61], [0.0, 0.0, 16.43], [1.82, 3.87, 16.43], [-5.47, 7.73, 18.25], [0.0, 1.29, 18.25], [0.01, 0.05, 20.13], [1.85, 3.91, 20.05], [-5.41, 7.79, 21.85], [0.01, 1.43, 21.97], [-0.34, 0.72, 24.08], [2.18, 3.94, 23.65], [-1.82, 2.21, 7.77], [0.0, 6.36, 7.22], [0.0, 5.17, 9.1], [-1.82, 3.87, 9.16], [-1.82, 2.57, 10.99], [0.0, 6.44, 10.96], [0.0, 5.16, 12.79], [-1.82, 3.87, 12.79], [-1.82, 2.58, 14.61], [0.0, 6.44, 14.61], [0.0, 5.16, 16.43], [-1.82, 3.87, 16.43], [-1.82, 2.58, 18.25], [0.0, 6.44, 18.25], [0.01, 5.14, 20.05], [-1.84, 3.87, 20.04], [-1.89, 2.56, 21.83], [0.04, 6.32, 21.91], [0.12, 4.92, 23.8], [-2.0, 4.05, 23.52], [2.43, 5.67, 46.06], [2.28, 3.84, 46.54], [-4.16, 8.39, 44.79], [1.3, 6.46, 44.77], [2.22, 5.81, 43.15], [2.23, 3.87, 43.17], [-4.16, 8.39, 41.55], [1.32, 6.45, 41.55], [2.22, 5.81, 39.95], [2.23, 3.87, 39.95], [-4.16, 8.39, 38.34], [1.32, 6.45, 38.34], [2.22, 5.81, 36.73], [2.23, 3.87, 36.73], [-4.16, 8.39, 35.12], [1.32, 6.45, 35.12], [2.22, 5.81, 33.51], [2.23, 3.87, 33.51], [-4.16, 8.39, 31.9], [1.32, 6.45, 31.9], [2.21, 5.81, 30.29], [2.23, 3.87, 30.29], [-4.12, 8.38, 28.7], [1.29, 6.46, 28.68], [2.23, 5.81, 27.13], [2.25, 3.86, 27.11], [-4.29, 8.31, 25.43], [1.53, 6.51, 25.4], [-1.22, 8.25, 46.06], [-1.36, 6.41, 46.54], [-0.51, 5.81, 44.79], [-2.34, 9.04, 44.77], [-1.42, 8.39, 43.15], [-1.42, 6.45, 43.17], [-0.51, 5.81, 41.55], [-2.33, 9.03, 41.55], [-1.43, 8.39, 39.95], [-1.42, 6.45, 39.95], [-0.51, 5.81, 38.34], [-2.33, 9.03, 38.34], [-1.43, 8.39, 36.73], [-1.42, 6.45, 36.73], [-0.51, 5.81, 35.12], [-2.33, 9.03, 35.12], [-1.43, 8.39, 33.51], [-1.42, 6.45, 33.51], [-0.51, 5.81, 31.9], [-2.33, 9.03, 31.9], [-1.41, 8.38, 30.3], [-1.42, 6.45, 30.3], [-0.54, 5.82, 28.68], [-2.3, 9.02, 28.7], [-1.44, 8.41, 27.04], [-1.43, 6.49, 27.0], [-0.21, 5.76, 25.73], [-2.52, 9.1, 25.53], [0.6, 3.09, 46.06], [0.46, 1.26, 46.54], [-5.98, 5.81, 44.79], [-0.52, 3.89, 44.77], [0.4, 3.23, 43.15], [0.41, 1.29, 43.17], [-5.98, 5.81, 41.55], [-0.51, 3.87, 41.55], [0.4, 3.23, 39.95], [0.4, 1.29, 39.95], [-5.98, 5.81, 38.34], [-0.51, 3.87, 38.34], [0.4, 3.23, 36.73], [0.4, 1.29, 36.73], [-5.98, 5.81, 35.12], [-0.51, 3.87, 35.12], [0.4, 3.23, 33.51], [0.4, 1.29, 33.51], [-5.98, 5.81, 31.9], [-0.51, 3.87, 31.9], [0.4, 3.24, 30.31], [0.41, 1.3, 30.3], [-5.96, 5.8, 28.72], [-0.52, 3.88, 28.72], [0.48, 3.18, 27.24], [0.41, 1.27, 27.14], [-6.19, 5.85, 25.47], [-0.36, 3.9, 25.73], [-3.04, 5.67, 46.06], [-3.18, 3.84, 46.54], [-2.34, 3.24, 44.79], [-4.17, 6.46, 44.77], [-3.25, 5.81, 43.15], [-3.24, 3.87, 43.17], [-2.34, 3.23, 41.55], [-4.15, 6.45, 41.55], [-3.25, 5.81, 39.95], [-3.24, 3.87, 39.95], [-2.34, 3.23, 38.34], [-4.15, 6.45, 38.34], [-3.25, 5.81, 36.73], [-3.24, 3.87, 36.73], [-2.34, 3.23, 35.12], [-4.15, 6.45, 35.12], [-3.25, 5.81, 33.51], [-3.24, 3.87, 33.51], [-2.34, 3.23, 31.9], [-4.15, 6.45, 31.9], [-3.24, 5.81, 30.29], [-3.24, 3.87, 30.28], [-2.36, 3.24, 28.64], [-4.13, 6.44, 28.67], [-3.28, 5.82, 26.99], [-3.25, 3.9, 26.98], [-2.13, 3.28, 25.48], [-4.3, 6.38, 25.37]], "relaxed_positions_A": [[-1.82, 7.36, 7.77], [-3.64, 6.36, 7.22], [-3.64, 5.17, 9.1], [-5.47, 3.87, 9.16], [-1.82, 7.73, 10.99], [-3.64, 6.44, 10.96], [-3.65, 5.16, 12.79], [-5.47, 3.87, 12.79], [-1.82, 7.73, 14.61], [-3.65, 6.44, 14.61], [-3.65, 5.16, 16.43], [-5.47, 3.87, 16.43], [-1.82, 7.73, 18.25], [-3.65, 6.44, 18.25], [-3.67, 5.11, 20.02], [-1.84, 9.0, 20.11], [-1.83, 7.57, 21.84], [-3.7, 6.43, 21.77], [-3.8, 5.28, 23.62], [-1.36, 8.56, 23.77], [-5.47, 7.36, 7.77], [0.0, 1.21, 7.22], [0.0, 0.01, 9.1], [1.82, 3.87, 9.16], [-5.47, 7.73, 10.99], [0.0, 1.28, 10.96], [-7.29, 5.16, 12.79], [1.82, 3.87, 12.79], [1.82, 2.58, 14.61], [0.0, 1.29, 14.61], [0.0, 0.0, 16.43], [1.82, 3.87, 16.43], [-5.47, 7.73, 18.25], [0.0, 1.29, 18.25], [0.01, 0.05, 20.14], [1.85, 3.9, 20.05], [-5.39, 7.78, 21.85], [0.02, 1.45, 21.96], [-0.3, 0.76, 24.09], [2.27, 3.93, 23.64], [-1.82, 2.21, 7.77], [0.0, 6.36, 7.22], [0.0, 5.17, 9.1], [-1.82, 3.87, 9.16], [-1.82, 2.57, 10.99], [0.0, 6.44, 10.96], [0.0, 5.16, 12.79], [-1.82, 3.87, 12.79], [-1.82, 2.58, 14.61], [0.0, 6.44, 14.61], [0.0, 5.16, 16.43], [-1.82, 3.87, 16.43], [-1.82, 2.58, 18.25], [0.0, 6.44, 18.25], [0.01, 5.13, 20.05], [-1.83, 3.87, 20.03], [-1.89, 2.56, 21.82], [0.05, 6.3, 21.91], [0.18, 4.71, 23.76], [-2.0, 4.04, 23.51], [2.41, 5.69, 46.09], [2.27, 3.86, 46.58], [-4.17, 8.41, 44.83], [1.29, 6.49, 44.8], [2.21, 5.83, 43.19], [2.22, 3.89, 43.2], [-4.17, 8.41, 41.59], [1.3, 6.47, 41.59], [2.21, 5.83, 39.98], [2.21, 3.89, 39.98], [-4.17, 8.41, 38.37], [1.3, 6.47, 38.37], [2.21, 5.83, 36.76], [2.21, 3.89, 36.76], [-4.17, 8.41, 35.15], [1.3, 6.47, 35.15], [2.21, 5.83, 33.55], [2.21, 3.89, 33.55], [-4.17, 8.41, 31.94], [1.3, 6.47, 31.94], [2.2, 5.83, 30.33], [2.21, 3.89, 30.32], [-4.14, 8.4, 28.72], [1.28, 6.47, 28.72], [2.21, 5.82, 27.15], [2.24, 3.87, 27.13], [-4.27, 8.31, 25.45], [1.5, 6.54, 25.42], [-1.24, 8.27, 46.09], [-1.38, 6.44, 46.58], [-0.53, 5.84, 44.83], [-2.36, 9.06, 44.8], [-1.44, 8.41, 43.19], [-1.43, 6.47, 43.2], [-0.53, 5.83, 41.59], [-2.34, 9.05, 41.59], [-1.44, 8.41, 39.98], [-1.43, 6.47, 39.98], [-0.53, 5.83, 38.37], [-2.34, 9.05, 38.37], [-1.44, 8.41, 36.76], [-1.43, 6.47, 36.76], [-0.53, 5.83, 35.15], [-2.34, 9.05, 35.15], [-1.44, 8.41, 33.55], [-1.43, 6.47, 33.55], [-0.53, 5.83, 31.94], [-2.34, 9.05, 31.94], [-1.43, 8.4, 30.33], [-1.44, 6.47, 30.33], [-0.55, 5.84, 28.72], [-2.32, 9.05, 28.73], [-1.46, 8.43, 27.08], [-1.46, 6.52, 27.06], [-0.2, 5.77, 25.86], [-2.52, 9.1, 25.58], [0.59, 3.11, 46.09], [0.45, 1.28, 46.58], [-6.0, 5.84, 44.83], [-0.54, 3.91, 44.8], [0.39, 3.25, 43.19], [0.39, 1.32, 43.2], [-6.0, 5.83, 41.59], [-0.52, 3.89, 41.59], [0.38, 3.25, 39.98], [0.39, 1.32, 39.98], [-6.0, 5.83, 38.37], [-0.52, 3.89, 38.37], [0.38, 3.25, 36.76], [0.39, 1.32, 36.76], [-6.0, 5.83, 35.15], [-0.52, 3.89, 35.15], [0.38, 3.25, 33.55], [0.39, 1.32, 33.55], [-6.0, 5.83, 31.94], [-0.52, 3.89, 31.94], [0.38, 3.25, 30.35], [0.39, 1.32, 30.33], [-5.98, 5.82, 28.74], [-0.53, 3.9, 28.75], [0.47, 3.21, 27.26], [0.39, 1.29, 27.15], [-6.19, 5.85, 25.48], [-0.35, 3.89, 25.69], [-3.06, 5.69, 46.09], [-3.2, 3.86, 46.58], [-2.35, 3.26, 44.83], [-4.18, 6.49, 44.8], [-3.26, 5.83, 43.19], [-3.25, 3.89, 43.2], [-2.35, 3.25, 41.59], [-4.17, 6.47, 41.59], [-3.26, 5.83, 39.98], [-3.26, 3.89, 39.98], [-2.35, 3.25, 38.37], [-4.17, 6.47, 38.37], [-3.26, 5.83, 36.76], [-3.26, 3.89, 36.76], [-2.35, 3.25, 35.15], [-4.17, 6.47, 35.15], [-3.26, 5.83, 33.55], [-3.26, 3.89, 33.55], [-2.35, 3.25, 31.94], [-4.17, 6.47, 31.94], [-3.26, 5.83, 30.32], [-3.25, 3.89, 30.31], [-2.37, 3.26, 28.67], [-4.15, 6.46, 28.7], [-3.31, 5.84, 27.03], [-3.26, 3.92, 27.02], [-2.15, 3.3, 25.52], [-4.3, 6.38, 25.4]], "largest_force_eV_per_A": 0.055}, "run_times": ["structure search with the learned potential PET-MAD and D3 (172 atoms): 663 s on 16 vCPUs (AMD EPYC).", "r²SCAN+rVV10 potentials and edges of a bulk crystal in our DFT code, 2 runs (2 atoms): 5 to 6 s each on 16 vCPUs (Intel Xeon).", "HSE06 band edges of a bulk crystal in our DFT code, 2 runs (2 atoms): 7 to 9 s each on 16 vCPUs (AMD EPYC, Intel Xeon).", "r²SCAN+rVV10 relaxation of a slab in our DFT code, 3 runs (60 to 172 atoms): 55 to 339 s each on 16 vCPUs (AMD EPYC, Intel Xeon).", "r²SCAN+rVV10 single point of a slab in our DFT code, 3 runs (60 to 172 atoms): 46 to 206 s each on 16 vCPUs (AMD EPYC, Intel Xeon)."]}